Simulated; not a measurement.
{"property": "energy of slip along a plane", "host": "Ru", "host_structure": "fcc", "slip": "slip by 1/6[1 1 -2] on (1 1 1)", "condition": "+3% of normal strain", "series": ["The slip by 1/6[1 1 -2] on (1 1 1) in fcc Ru, by normal strain"], "definition": "It's the generalised stacking-fault energy: the excess over the perfect crystal, for each unit of area, as the crystal above a plane slips on that below. Its highest value is the unstable fault energy, and isn't a dislocation's Peierls barrier. On the straight path the atoms and the cell relax only along the normal. No atom relaxes along the vector, and the plane keeps its smallest cell, so a lower route may exist. The strain lies along the normal, with the plane's lattice held. Every functional's energy is at r²SCAN's constant normal stress, and counts the work done against that, which is most of the strain's effect, so their agreement on it says little.", "method": "r²SCAN, with plane waves and PAW, in a leaning periodic cell of 10 atoms with no vacuum, and one slip plane in its 23 Å. The learned potential PET-MAD mapped 77 shifts, up to 0.5 Å to either side of the straight path, in the unstrained neutral crystal. It found no route over 4% lower, and r²SCAN's top fell by under 2% when it was shaken and freed sideways. The plane waves faded out smoothly about a cutoff of 450 eV, with Gaussian smearing of 0.2 eV, and energies are taken to zero width. It was relaxed on 17×17×2 (generalised) k-points, and its energy is on 32×32×4 (generalised). The DFT code's search for lower electronic states ran on each final structure, and included magnetic ones. PBEsol, RPBE and LDA repeated the highest points and the end as single points on r²SCAN's structures, at 360, 360 and 360 eV. The structures were scaled by 0.996 for PBEsol, 1.012 for RPBE and 0.990 for LDA, which brings the pure host to that functional's own volume. There is no spin–orbit coupling, and no vibration or temperature. Neighbours are listed out to 3.27 Å, or to 1.22 times the nearest one's distance if that is more.", "known_errors": "The energy of slip hasn't been checked against measurements. Cells half as long again moved six curves' tops by 0.3% on average. A search on a wider grid, with about four times the points, found no lower unbroken path for any of 20 curves drawn at random. The effect of strain or of carriers hasn't been checked against measurements.", "geometry_r2SCAN": {"vector_in_the_printed_cells_ang": [1.338, 0.773, 0.0], "its_length_ang": 1.546, "gap_between_the_atomic_planes_ang": 2.251}, "straight_path": {"highest_energy_mJ_per_m2": {"r2SCAN": 472, "PBEsol": 511, "RPBE": 418, "LDA": 535}, "agreement": "The methods agree on the sign. They span 117, or 24% of their mean size.", "its_share_of_the_vector": 0.48, "steepest_slope_r2SCAN_GPa": 9.97, "curve_r2SCAN": {"share_of_the_vector": [0.1, 0.2, 0.3, 0.4, 0.48, 0.5, 0.6, 0.7, 0.8, 0.9, 1.0], "energy_mJ_per_m2": [57.3, 194, 341, 444, 472, 470, 399, 215, -59.4, -318, -426], "restoring_stress_GPa": [6.92, 9.86, 8.45, 4.32, -0.09, -1.32, -8.18, -15.26, -18.36, -12.84, 0.0], "expansion_along_the_normal_ang": [0.01, 0.02, 0.04, 0.06, 0.06, 0.06, 0.03, -0.02, -0.07, -0.1, -0.11], "shortest_distance_across_the_plane_ang": ["Ru–Ru 2.70", "Ru–Ru 2.71", "Ru–Ru 2.73", "Ru–Ru 2.74", "Ru–Ru 2.75", "Ru–Ru 2.74", "Ru–Ru 2.72", "Ru–Ru 2.68", "Ru–Ru 2.64", "Ru–Ru 2.63", "Ru–Ru 2.66"]}, "at_the_highest_point_r2SCAN": {"on_the_coarser_mesh_mJ_per_m2": 423, "nearest_inequivalent_atoms": [{"element": "Ru", "height_ang": -3.38, "neighbours_ang": "3 Ru at 2.672, 6 Ru at 2.677, 3 Ru at 2.761", "bader_charge_e": 0.01}, {"element": "Ru", "height_ang": -1.2, "neighbours_ang": "3 Ru at 2.672, 6 Ru at 2.677, 2 Ru at 2.745", "bader_charge_e": -0.01}], "cell_ang": [[2.677, 0.0, 0.0], [1.338, 2.318, 0.0], [-0.696, 1.144, 22.573]], "atoms_ang": ["Ru 1.338 0.773 1.103", "Ru 2.677 1.545 3.343", "Ru 1.338 2.318 5.590", "Ru 1.338 0.773 7.878", "Ru 2.677 1.545 10.058", "Ru 1.981 2.689 12.454", "Ru 1.981 1.144 14.634", "Ru 0.642 1.916 16.922", "Ru 1.981 2.689 19.169", "Ru 1.981 1.144 21.409"]}}, "energy_at_the_straight_path's_end_mJ_per_m2": {"r2SCAN": -426, "PBEsol": -408, "RPBE": -349, "LDA": -427}, "perfect_crystal_r2SCAN": {"space_group": "Fm-3m (225)", "unstrained_cell_to_which_the_indices_refer": {"a_ang": 3.786, "b_ang": 3.786, "c_ang": 3.786, "alpha": 90.0, "beta": 90.0, "gamma": 90.0}, "bulk_modulus_at_fixed_shape_and_sites_GPa": 332, "stress_xx_yy_zz_GPa_tension_positive": [4.1, 4.1, 18.1], "atoms": [{"element": "Ru", "neighbours_ang": "6 Ru at 2.677, 6 Ru at 2.731", "bader_charge_e": 0.0}]}, "run_times": ["r²SCAN relaxation of the perfect crystal, in the DFT code (1 atoms): 14 s on 8 vCPUs (AMD EPYC).", "a search of paths of slip on the learned potential PET-MAD (6 atoms): 18 s on 16 vCPUs (AMD EPYC).", "r²SCAN single points of the perfect crystal, in the DFT code (10 atoms): 442 s on 8 vCPUs (AMD EPYC 9755).", "r²SCAN relaxations and single points along a slip, in the DFT code, 3 runs (10 atoms): 252 to 6,013 s each on 16 vCPUs (AMD EPYC, Intel Xeon).", "PBEsol search for the perfect crystal's volume, in the DFT code (1 atoms): 8 s on 8 vCPUs (AMD EPYC).", "PBEsol single points on r²SCAN's structures, in the DFT code (10 atoms): 286 s on 16 vCPUs (AMD EPYC 9755).", "RPBE search for the perfect crystal's volume, in the DFT code (1 atoms): 7 s on 8 vCPUs (AMD EPYC).", "RPBE single points on r²SCAN's structures, in the DFT code (10 atoms): 140 s on 16 vCPUs (AMD EPYC).", "LDA search for the perfect crystal's volume, in the DFT code (1 atoms): 4 s on 8 vCPUs (AMD EPYC).", "LDA single points on r²SCAN's structures, in the DFT code (10 atoms): 186 s on 16 vCPUs (AMD EPYC)."]}